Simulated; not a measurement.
{"material": "amorphous Si₈₂Ta₁₈ oxynitride with 22% N", "family": "silicate, aluminate and oxynitride glasses", "design": {"Al": 0, "Mg": 0, "Sr": 0, "La": 0, "Y": 0, "Sc": 0, "Ta": 18, "Ti": 0, "nitrogen": 22}, "nominal_atomic_percent": {"Si": 28.44, "Ta": 6.24, "O": 50.94, "N": 14.37}, "method": "One small cell of this glass, which a learned potential quenched from the melt. r²SCAN in the DFT code relaxed the atoms without spin, in a cell whose volume the potential had set, and HSE06 was run on the result. A gap lies between a cell's highest filled and lowest empty levels at Γ, so tail and defect states count. The formation energy is from the elements' crystals and O₂ and N₂ molecules, with no correction. The quench is many orders of magnitude faster than any real melt's, and the glass has no hydrogen or pores, so a deposited film may be denser or lighter. This composition may crystallise, unmix or lose nitrogen when it is really melted.", "check_against_measurements": "None of these values has been checked against measurements.", "atoms_in_the_cell": {"N": 12, "O": 40, "Si": 24, "Ta": 4}, "shows_crystalline_order": false, "formation_energy_ev_per_atom": -2.392, "r2scan_gap_ev": 1.959, "hse06_gap_ev": 2.96, "relaxation": {"converged": true, "steps": 16, "energy_change_ev": -0.305, "largest_force_left_ev_per_angstrom": 0.043}, "structure_from_the_learned_potential": {"cubic_cell_side_angstrom": 10.453, "positions_angstrom": {"N": [[3.676, 6.897, 4.834], [6.804, 5.507, 5.885], [4.081, 4.53, 9.447], [2.366, 7.695, 1.856], [3.454, 7.238, 10.042], [7.472, 8.08, 7.296], [10.121, 9.055, 7.406], [2.164, 2.614, 0.27], [8.735, 9.517, 4.824], [3.209, 4.146, 2.541], [0.437, 3.53, 2.405], [4.748, 6.547, 2.157]], "O": [[7.035, 0.36, 7.32], [5.112, 9.121, 6.472], [2.337, 5.707, 8.147], [1.522, 0.37, 8.858], [5.116, 3.838, 4.391], [9.149, 4.724, 4.283], [5.944, 4.123, 2.049], [3.956, 0.604, 10.058], [8.402, 2.443, 8.147], [1.901, 8.881, 4.305], [3.064, 2.443, 8.349], [8.666, 9.559, 10.27], [8.454, 4.124, 10.239], [2.51, 10.42, 2.255], [2.398, 9.208, 6.915], [4.271, 10.013, 4.164], [5.727, 9.35, 9.037], [10.394, 0.965, 3.91], [1.212, 5.628, 3.915], [4.672, 4.012, 6.872], [0.059, 9.201, 2.535], [9.005, 6.964, 5.496], [5.004, 6.702, 7.776], [5.772, 2.347, 8.534], [0.655, 3.237, 5.108], [0.878, 0.924, 6.392], [4.91, 9.087, 1.041], [8.453, 0.196, 2.274], [9.074, 6.634, 9.604], [4.507, 1.806, 2.706], [7.087, 5.527, 8.529], [1.367, 5.574, 0.21], [0.773, 8.156, 10.015], [7.249, 6.192, 3.321], [2.501, 1.528, 4.39], [0.193, 3.423, 8.995], [9.081, 1.629, 0.077], [7.012, 6.137, 0.701], [6.788, 2.722, 6.101], [6.585, 0.584, 0.42]], "Si": [[1.853, 7.148, 0.233], [1.126, 10.114, 7.377], [3.477, 0.715, 3.369], [8.185, 0.429, 0.718], [1.903, 3.31, 1.803], [9.169, 2.877, 9.502], [8.873, 8.507, 6.093], [2.617, 1.371, 9.584], [4.499, 3.341, 8.337], [7.867, 5.574, 9.926], [8.079, 5.865, 4.706], [4.721, 3.424, 2.879], [7.011, 1.959, 7.513], [6.256, 5.749, 2.097], [6.59, 6.493, 7.314], [4.124, 7.689, 1.112], [0.955, 1.657, 4.94], [1.65, 9.086, 2.736], [3.857, 6.104, 8.779], [5.875, 4.043, 5.781], [6.304, 9.371, 7.516], [9.457, 10.134, 3.483], [5.299, 10.188, 10.349], [0.222, 4.275, 3.882]], "Ta": [[9.56, 8.373, 9.168], [1.874, 4.237, 9.388], [3.545, 8.709, 5.428], [2.975, 6.098, 3.296]]}}, "structure_relaxed_by_dft": {"cubic_cell_side_angstrom": 10.453, "positions_angstrom": {"N": [[3.843, 6.819, 4.998], [6.822, 5.49, 5.871], [4.106, 4.524, 9.425], [2.351, 7.735, 1.686], [3.511, 7.216, 9.98], [7.512, 8.065, 7.324], [10.099, 9.036, 7.411], [2.197, 2.687, 0.276], [8.725, 9.537, 4.844], [3.158, 4.293, 2.611], [0.406, 3.564, 2.401], [4.709, 6.637, 2.217]], "O": [[7.099, 0.341, 7.316], [5.15, 9.133, 6.496], [2.384, 5.709, 8.12], [1.561, 0.349, 8.855], [5.161, 3.757, 4.393], [9.127, 4.713, 4.267], [5.854, 4.17, 2.032], [3.964, 0.638, 10.065], [8.385, 2.44, 8.214], [2.109, 8.396, 4.081], [3.038, 2.469, 8.349], [8.713, 9.609, 10.253], [8.453, 4.146, 10.288], [2.445, 10.421, 2.345], [2.323, 9.223, 6.77], [4.223, 10.006, 4.186], [5.74, 9.384, 9.035], [10.431, 0.945, 3.887], [1.22, 5.622, 4.015], [4.699, 4.01, 6.878], [0.054, 9.157, 2.601], [8.994, 6.966, 5.462], [5.054, 6.702, 7.747], [5.748, 2.282, 8.5], [0.614, 3.234, 5.119], [0.782, 0.93, 6.42], [4.891, 9.117, 1.024], [8.451, 0.19, 2.282], [8.994, 6.652, 9.607], [4.38, 1.859, 2.703], [7.082, 5.473, 8.517], [1.428, 5.526, 0.16], [0.787, 8.07, 9.905], [7.233, 6.177, 3.31], [2.48, 1.489, 4.498], [0.178, 3.436, 9.008], [9.102, 1.672, 0.142], [6.913, 6.147, 0.682], [6.829, 2.727, 6.128], [6.606, 0.596, 0.414]], "Si": [[1.907, 7.105, 0.125], [1.089, 10.118, 7.365], [3.428, 0.741, 3.422], [8.205, 0.452, 0.729], [1.895, 3.448, 1.805], [9.167, 2.902, 9.543], [8.872, 8.497, 6.072], [2.615, 1.406, 9.612], [4.519, 3.326, 8.332], [7.818, 5.568, 9.942], [8.074, 5.86, 4.686], [4.637, 3.488, 2.887], [7.028, 1.94, 7.52], [6.187, 5.782, 2.114], [6.632, 6.458, 7.295], [4.111, 7.704, 1.089], [0.92, 1.66, 4.969], [1.645, 9.026, 2.655], [3.924, 6.08, 8.744], [5.895, 4.021, 5.779], [6.351, 9.376, 7.535], [9.451, 10.142, 3.507], [5.305, 10.213, 10.351], [0.214, 4.283, 3.902]], "Ta": [[9.539, 8.368, 9.161], [1.905, 4.226, 9.289], [3.624, 8.672, 5.45], [2.912, 6.313, 3.455]]}}, "run_times": ["a learned potential's quench at 7 K/ps in LAMMPS, 4 melts to a run, 4 runs (398 atoms): 3,648 to 5,064 s each on 4 vCPUs (AMD EPYC).", "a learned potential's quench of 6 small cells in LAMMPS (78 atoms): 178 s on 4 vCPUs (AMD EPYC).", "r²SCAN relaxation, 6 runs (78 to 80 atoms): 36 to 111 s each on 16 vCPUs (AMD EPYC, Intel Xeon).", "r²SCAN single point, 6 runs (78 to 80 atoms): 8 to 12 s each on 16 vCPUs (AMD EPYC, Intel Xeon).", "HSE06 single point, 6 runs (78 to 80 atoms): 17 to 32 s each on 16 vCPUs (AMD EPYC, Intel Xeon)."]}